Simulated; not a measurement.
{"property": "nucleation of a metal on a surface: a small cluster, flat against heaped", "metal": "Re", "atoms": 3, "substrate": "α-cristobalite SiO₂(101) with 4.9 single silanols per nm²", "series": ["Re clusters on α-cristobalite SiO₂(101) with 4.9 single silanols per nm², by the number of atoms", "Clusters of 3 atoms on α-cristobalite SiO₂(101) with 4.9 single silanols per nm², by the metal", "Clusters of 3 Re atoms, by the substrate"], "slab": "The slab was cut from the bulk crystal, with two sheets of tetrahedra. Its lowest layers are held at the bulk's places, and their cut bonds are capped with H. Its top was annealed with the learned potential PET-MAD-S 1.6, and r²SCAN+rVV10 then chose among several forms. Its cell has 112 atoms.", "method": "Plane-wave PAW DFT, with a dipole correction, a 2×2 k-mesh and 0.03 eV of Gaussian smearing, from which the energies are extrapolated to none. r²SCAN+rVV10 (cutoff 570 eV) chose the structures. PBEsol (510 eV) and rev-vdW-DF2 (510 eV) relaxed those again wherever they give a value, with no wider search. All are on r²SCAN+rVV10's lattice. In the DFT code each final energy had a search for lower electronic states with collinear spins, which doesn't try every magnetic order. There is no spin–orbit, zero-point or thermal term, and no vibrations were calculated. The free atom is in each method's lowest state, which needn't be the real atom's.", "search": "The learned potentials PET-MAD-S v1.6.0 and PET-OMat-S v1.0.0 (with D3) and a third one relaxed 370 random, grown and altered starts, and any that split or came within 4.3 Å of its periodic image was dropped. r²SCAN+rVV10 at 450 eV on a 1×1 k-mesh shifted off Γ began to relax 20 of their low structures, and went on with 10, of which 5 had the full settings. A potential also chose some of the relaxations' steps, but every structure here ends on DFT's own forces (at most 0.06 eV/Å, or 0.08 in the other relaxed methods).", "definitions": "A cluster is heaped if an atom sits on top of others, or stands over 1.2 Å above one and clearly further from the slab, so an upright one counts. Any other is called flat, and can be tilted, puckered or even three-dimensional. Either may be a saddle. One under which a bond of the slab has parted counts apart, as reacted. Reactions, alloying and defects weren't searched for. But for their difference, the energies are of the lower of flat and heaped, and a positive binding is a gain.", "known_errors": "This method missed our own marks against measurements. In r²SCAN+rVV10, dimers' binding on metals had a median error of 47% (0.09 eV; always guessing the measured median gives 34%), too strong in 6 of 14, with the right sign in 10 of 11 changes over 0.1 eV. Lone atoms' binding, nearly all on metals, had a median error of 26% (0.53 eV; always guessing the measured median gives 15%), too strong in 21 of 26, with the right sign in 48 of 62 changes over 0.1 eV. Whether the flat cluster of six is the lower gave the observed wetting in 50 of 59 pairs, and wrongly said 'wets' in 9 and 'does not wet' in 0, while guessing that metals alone are wetted gets 50. No nitride, silica or passivated face was among these. A search of twice the effort from another seed, on 25 random pairs of this sort, ended over 0.1 eV lower for 8 of 129 structures and as much higher for 1 (by at most 1.2 eV, or 11% of that one's binding against free atoms). It found 6 forms that the first hadn't, and missed 3. With a denser mesh (and a metal one layer thicker) or a wider sheet, the binding per atom of 12 clusters of four against free atoms moved by at most 0.09 eV (2%). Heaped less flat moved by at most 0.11 eV (10% of its mean size), but for one case whose new search missed the lowest heap, by 2.0 eV.", "doubts": ["Some of these results are doubtful; see the notes after them."], "note": "Its flat form's atoms differ in height by 1.4 Å, so that form isn't a level layer.", "energies_eV": {"heaped less flat, for the whole cluster (positive if flat is lower)": {"r²SCAN+rVV10": 0.17, "PBEsol": 0.19, "rev-vdW-DF2": 0.11}, "binding per atom, against lone adatoms": {"r²SCAN+rVV10": 2.48, "PBEsol": 3.31, "rev-vdW-DF2": 2.98}, "binding of the last atom, against a lone adatom": {"r²SCAN+rVV10": 3.84, "PBEsol": 4.54, "rev-vdW-DF2": 4.26}, "energy per atom over the bulk metal": {"r²SCAN+rVV10": 5.05, "PBEsol": 5.12, "rev-vdW-DF2": 4.84}, "binding per atom, against free atoms": {"r²SCAN+rVV10": 2.91, "PBEsol": 3.67, "rev-vdW-DF2": 3.25}}, "agreement_on_the_sign": {"heaped less flat, for the whole cluster (positive if flat is lower)": "all 3 methods agree", "binding per atom, against lone adatoms": "all 3 methods agree"}, "reacted_over_the_lowest_intact_in_r²SCAN+rVV10_eV": -2.21, "structures_in_r²SCAN+rVV10": {"surface_cell_ang": [[12.86, 0.0], [-2.05, 12.69]], "flat": {"shape": "planar", "raised_atoms": 0, "distances_between_neighbours_ang": [2.21, 2.27, 2.34], "each_atom's_nearest_in_the_slab_ang": ["O 2.24", "H 2.36", "O 2.38, O 2.54"], "heights_over_the_clean_slab's_highest_atom_but_H_ang": [1.12, 2.24, 0.9], "largest_move_of_a_slab_atom_but_H_ang": 0.77, "bader_charge_e": 0.16, "atoms'_Hirshfeld_moments_muB": [0.4, 1.1, -0.4], "moment_of_the_cell_muB": 1.0, "highest_filled_and_lowest_empty_level_on_the_mesh_from_the_vacuum_eV": [-3.94, -2.85], "binding_within_the_cluster_lifted_off_and_frozen_eV": 6.72, "binding_of_that_frozen_cluster_to_the_slab_eV": 2.01, "distance_to_its_periodic_image_ang": 10.8, "atoms_from_its_middle_ang": ["Re 1.27 -0.13 -0.30", "Re -0.46 0.96 0.82", "Re -0.81 -0.83 -0.52"], "nearest_slab_atoms_ang": ["O 3.03 -0.36 -1.67", "H -0.72 2.41 -1.02", "O -1.30 -1.24 -2.81", "O -2.40 -2.68 -1.23", "H 3.95 -0.14 -1.41", "H 1.96 2.75 -1.03", "Si -2.54 -2.31 -2.82", "H -3.01 -3.26 -0.76", "Si -0.19 -0.53 -3.78", "O -0.78 3.03 -1.82", "Si 2.80 -0.90 -3.23"]}, "heaped": {"shape": "planar", "raised_atoms": 1, "distances_between_neighbours_ang": [2.26, 2.27, 2.3], "each_atom's_nearest_in_the_slab_ang": ["O 2.32", "O 2.27", "H 2.39"], "heights_over_the_clean_slab's_highest_atom_but_H_ang": [1.19, 1.61, 2.42], "largest_move_of_a_slab_atom_but_H_ang": 0.55, "bader_charge_e": 0.14, "atoms'_Hirshfeld_moments_muB": [0.6, 1.6, 0.8], "moment_of_the_cell_muB": 3.0, "highest_filled_and_lowest_empty_level_on_the_mesh_from_the_vacuum_eV": [-3.8, -2.92], "binding_within_the_cluster_lifted_off_and_frozen_eV": 6.64, "binding_of_that_frozen_cluster_to_the_slab_eV": 1.93, "distance_to_its_periodic_image_ang": 10.8, "atoms_from_its_middle_ang": ["Re 0.76 0.92 -0.55", "Re 0.32 -1.25 -0.13", "Re -1.08 0.33 0.68"], "nearest_slab_atoms_ang": ["O 0.24 -3.03 -1.54", "O 1.98 2.37 -1.90", "H -2.69 -0.21 -0.99", "H -0.59 -3.53 -1.41", "H 2.78 2.73 -1.49", "Si 0.53 -2.61 -3.13", "Si 2.05 1.95 -3.51", "O -3.42 -0.31 -1.70"]}, "reacted": {"shape": "planar", "distances_between_neighbours_ang": [2.24, 2.29, 2.3], "each_atom's_nearest_in_the_slab_ang": ["O 1.93", "O 2.36, H 2.61", "H 1.67, O 2.21"], "heights_over_the_clean_slab's_highest_atom_but_H_ang": [1.55, 1.18, 1.61], "slab_bonds_parted": {"H–O": 1}, "largest_move_of_a_slab_atom_but_H_ang": 0.72, "bader_charge_e": 0.97, "atoms'_Hirshfeld_moments_muB": [1.3, 0.9, 0.7], "moment_of_the_cell_muB": 3.0, "highest_filled_and_lowest_empty_level_on_the_mesh_from_the_vacuum_eV": [-4.09, -3.08], "distance_to_its_periodic_image_ang": 10.6, "atoms_from_its_middle_ang": ["Re 0.68 1.11 0.10", "Re -1.27 0.07 -0.27", "Re 0.59 -1.18 0.17"], "nearest_slab_atoms_ang": ["H 0.42 -1.56 1.78", "O 1.53 2.25 -1.21", "O 1.68 -1.86 -1.63", "O -2.72 1.28 -1.68", "H -2.39 2.14 -1.40", "H 2.62 -1.62 -1.49", "O -1.64 -0.41 -3.45", "Si 1.49 2.78 -2.71", "Si -2.56 0.90 -3.29"]}}, "lone_adatom": {"binding_against_the_free_atom_eV": {"r²SCAN+rVV10": 0.43, "PBEsol": 0.35, "rev-vdW-DF2": 0.26}, "in_r²SCAN+rVV10": {"each_atom's_nearest_in_the_slab_ang": ["O 2.49, H 2.60, H 2.61"], "heights_over_the_clean_slab's_highest_atom_but_H_ang": [1.24], "largest_move_of_a_slab_atom_but_H_ang": 0.41, "bader_charge_e": 0.15, "atoms'_Hirshfeld_moments_muB": [4.9], "moment_of_the_cell_muB": 5.0, "highest_filled_and_lowest_empty_level_on_the_mesh_from_the_vacuum_eV": [-4.85, -2.84]}}, "free_atom's_unpaired_electrons": {"r²SCAN+rVV10": 5.0, "PBEsol": 5.0, "rev-vdW-DF2": 5.0, "HSE06+D3(BJ)": 5.0}, "bulk_metal_cohesive_energy_eV": {"r²SCAN+rVV10": 7.96, "PBEsol": 8.79, "rev-vdW-DF2": 8.08}, "clean_slab_in_r²SCAN+rVV10": {"band_edges_from_the_vacuum_on_a_2x2_mesh_through_Gamma_eV": [-8.31, -1.59]}, "other_runs": "Those of the lone adatom, the clean slab and the other references are in this pair's record of two atoms, and each smaller cluster's in its own.", "notes_on_the_results": {"doubts": ["Under the flat cluster, a slab atom over 4.5 Å away moved by 1.5 Å, so its energy may include a change of the surface itself.", "Under the heaped cluster, a slab atom over 4.5 Å away moved by 1.5 Å, so its energy may include a change of the surface itself.", "With 1, 2 and 3 Re a reacted structure lies lower in r²SCAN+rVV10, so the intact ones that the energies use are only metastable."]}, "run_times": ["relaxations with a learned potential, and not DFT, 4 runs (115 atoms): 1 to 29 s each on one shared H100.", "search for a cluster's structures on the learned potential PET-MAD-S v1.6.0 (115 atoms): 879 s on 8 vCPUs (AMD EPYC).", "search for a cluster's structures on the learned potential PET-OMat-S v1.0.0 (115 atoms): 813 s on 8 vCPUs (Intel Xeon).", "r²SCAN+rVV10 points of a first look at a cluster, in the DFT code, 9 runs (115 atoms): 333 to 977 s each on 8 vCPUs (AMD EPYC, AMD EPYC 9755, Intel Xeon).", "r²SCAN+rVV10 points of a first look at a cluster (first steps chosen on PET-MAD-S v1.6.0, corrected to them), in the DFT code, 7 runs (115 atoms): 263 to 1,254 s each on 8 vCPUs (AMD EPYC, AMD EPYC 9755, Intel Xeon).", "r²SCAN+rVV10 points of a first look at a cluster (first steps chosen on PET-OMat-S v1.0.0, corrected to them), in the DFT code, 4 runs (115 atoms): 370 to 889 s each on 8 vCPUs (AMD EPYC, AMD EPYC 9755, Intel Xeon).", "r²SCAN+rVV10 points that relax a cluster, in the DFT code, 6 runs (115 atoms): 309 to 4,822 s each on 8 vCPUs (AMD EPYC, Intel Xeon).", "r²SCAN+rVV10 points that relax a cluster (first steps chosen on PET-MAD-S v1.6.0, corrected to them), in the DFT code, 3 runs (115 atoms): 289 to 3,741 s each on 8 vCPUs (AMD EPYC, Intel Xeon).", "r²SCAN+rVV10 points that relax a cluster (first steps chosen on PET-OMat-S v1.0.0, corrected to them), in the DFT code (115 atoms): 1,860 s on 8 vCPUs (Intel Xeon).", "r²SCAN+rVV10 points that relax a cluster, with the search for lower states, in the DFT code, 3 runs (115 atoms): 557 to 1,578 s each on 16 vCPUs (AMD EPYC).", "r²SCAN+rVV10 points that relax a cluster, with the search for lower states (first steps chosen on PET-MAD-S v1.6.0, corrected to them), in the DFT code (115 atoms): 1,666 s on 16 vCPUs (Intel Xeon).", "r²SCAN+rVV10 points that relax a cluster, with the search for lower states (first steps chosen on PET-OMat-S v1.0.0, corrected to them), in the DFT code (115 atoms): 2,112 s on 16 vCPUs (AMD EPYC).", "PBEsol points that relax a cluster, with the search for lower states, in the DFT code, 2 runs (115 atoms): 184 to 517 s each on 16 vCPUs (AMD EPYC, Intel Xeon).", "rev-vdW-DF2 points that relax a cluster, with the search for lower states, in the DFT code (115 atoms): 587 s on 16 vCPUs (Intel Xeon).", "r²SCAN+rVV10 single points of a cluster lifted off its slab, with the search for lower states, in the DFT code, 2 runs (3 atoms): 244 to 452 s each on 8 vCPUs (AMD EPYC 9755).", "PBEsol points that relax a cluster, with the search for lower states (first steps chosen on PET-OMat-S v1.0.0, corrected to them), in the DFT code (115 atoms): 1,107 s on 16 vCPUs (AMD EPYC).", "rev-vdW-DF2 points that relax a cluster, with the search for lower states (first steps chosen on PET-OMat-S v1.0.0, corrected to them), in the DFT code (115 atoms): 1,830 s on 16 vCPUs (Intel Xeon)."]}